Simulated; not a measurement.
{"material": "Pnma LaYO₃(100) on Pbcn Rh₂S₃(001)", "family": "junctions of semiconductors and insulators", "design": {"substrate": "Rh2S3", "film": "LaYO3", "fit": 1}, "method": "One abrupt interface between two stoichiometric slabs in vacuum, at 0 K, with the film strained to the substrate. Each crystal was relaxed beforehand in r²SCAN+rVV10 in VASP. The learned potential PET-MAD ranked its faces and endings, and with D3 chose the arrangement, and but for a ferromagnet set the film's thinning and inner displacements and each slab's far face, which DFT holds as they are. r²SCAN+rVV10 in our DFT code (PAW, 480 eV, dipole correction) relaxed up to 6 Å on each side of the interface, and the same atoms of each slab alone, for up to three pairs of endings. The values are those of the pair with the highest work of separation less what its two cuts cost in the potential. Band edges are those of the unstrained bulk crystals in HSE06, plus any spin–orbit shift from r²SCAN in VASP, lined up by the atoms' potentials in each slab's middle, and followed to the interface along any field there.", "check_against_measurements": {"summary": "The valence offsets were compared with published measurements on 103 pairs, whatever face was measured, and the conduction offsets on 40, many of them derived from measured gaps. They were 0.91 and 0.93 eV off (root mean square). Half of the valence offsets were within 0.38 eV, but 19 missed by over 1 eV, and the worst by 3.9 eV. Sorted afterwards, those with a face that is said to be made neutral by a partly filled plane, or with a warning of a field, did no better than predicting no change, and those with a gap of over 6 eV were about 1.2 eV off. The work and the dipole are unchecked. About a fifth of the library was added after this comparison: most of its magnets, ordered alloys and semimetals, every crystal of over 24 atoms, and those with Pr, Nd or a noble gas.", "properties": {"valence offset": {"bar": "missed, with a mean error in a change of 0.92 eV, against a bar of 0.35 and 1.76 for predicting no change", "least_change_taken_as_resolved": "0.95 eV"}, "conduction offset": {"bar": "missed, with a mean error in a change of 0.70 eV, against a bar of 0.35 and 1.42 for predicting no change", "least_change_taken_as_resolved": "0.95 eV"}}}, "known_limit": "An outer plane is only partly filled on Rh₂S₃(001) (which keeps S of a plane of S₂). Such a face's bare levels may be far from a real surface's, and so may the line-up where the crystals hardly bond. The comparison with measurements didn't count these among its partly filled polar planes.", "warnings": ["Nothing tests whether the two crystals would react, or whether this interface could be grown. Other faces, endings or oxygen contents can give very different values."], "caution": "Some of these results are doubtful; see the notes after them.", "substrate": {"formula": "Rh2S3", "space_group": "Pbcn", "lattice_lengths_A": [8.486, 5.989, 6.145], "face": "(001)", "cells_in_the_ending": 1, "outer_planes_before_relaxing": "S, S₂ at 0.9 Å, Rh₂ at 1.3 Å, Rh₂ at 1.7 Å", "hse06_gap_eV": 1.14, "spin_orbit_coupling_included": true, "bare_ionisation_energy_eV": 6.29, "bare_electron_affinity_eV": 5.15}, "film": {"formula": "LaYO3", "space_group": "Pnma", "lattice_lengths_A": [6.075, 8.487, 5.868], "face": "(100)", "cells_in_the_ending": 1, "outer_planes_before_relaxing": "O₂, LaO at 0.8 Å, Y₂ at 1.2 Å, LaO at 1.5 Å", "hse06_gap_eV": 6.36, "spin_orbit_coupling_included": true, "bare_ionisation_energy_eV": 6.52, "bare_electron_affinity_eV": 0.16}, "fit": "1 cell of LaYO₃(100) on 1 of Rh₂S₃(001), with [001] along [010], in 50.8 Å² and 140 atoms; the film is strained by +2.1% and +0.0% in the plane and −0.8% along its normal", "values": {"valence_offset_eV": -2.33, "conduction_offset_eV": 2.88, "work_of_separation_J_per_m2": 1.61, "shortest_distance_across_A": 2.13, "interface_dipole_eV": -2.1, "alignment": "straddling (type I), with the lower conduction edge in Rh₂S₃ and the higher valence edge in Rh₂S₃"}, "standard_errors": {}, "definitions": {"valence_offset_eV": "The film's valence edge less the substrate's.", "conduction_offset_eV": "The film's conduction edge less the substrate's.", "work_of_separation_J_per_m2": "The energy to part the interface into two relaxed slabs, with the film still strained.", "shortest_distance_across_A": "The shortest distance between an atom of the substrate and one of the film.", "interface_dipole_eV": "How far joining raises the film's levels against the substrate's, from where a common vacuum level puts them."}, "search": ["the learned potential PET-MAD, with D3's dispersion, relaxed 32 placings, and has a work of separation of 1.61 J/m² for this one", "Rh₂S₃ ends, before relaxing and in one cell of its face, in S, S₂ at 0.9 Å, Rh₂ at 1.3 Å, Rh₂ at 1.7 Å", "LaYO₃ ends, before relaxing and in one cell of its face, in O₂, LaO at 0.8 Å, Y₂ at 1.2 Å, LaO at 1.5 Å"], "other_endings": [], "bonding": "shortest distance across 2.13 Å (O–Rh, the film's atom first); contacts within 1.17 times their covalent radii and 0.7 Å of both atoms' shortest: O–Rh 5.9 per nm² at 2.13–2.36 Å, Y–S 3.9 per nm² at 2.63–2.83 Å, La–S 3.9 per nm² at 2.81–2.94 Å", "structure": {"cell_A": [[5.989, 0.0, 0.0], [0.0, 8.486, 0.0], [0.0, 0.0, 56.0]], "symbols": "S S S Rh Rh Rh Rh S S S S S S Rh Rh Rh Rh S S S S S S Rh Rh Rh Rh S S S S S S Rh Rh Rh Rh S S S S S S Rh Rh Rh Rh S S S S S S Rh Rh Rh Rh S S S S S S Rh Rh Rh Rh S S S S S S Rh Rh Rh Rh S S S O O O La Y Y La O O O O O O La Y Y La O O O O O O La Y Y La O O O O O O La Y Y La O O O O O O La Y Y La O O O O O O La Y Y La O O O", "substrate_atoms": 80, "positions_from_the_learned_potential_A": [[2.41, 7.35, 7.1], [5.19, 1.24, 7.85], [2.22, 2.95, 7.84], [1.47, 5.39, 8.37], [4.35, 7.5, 8.39], [4.33, 3.21, 8.72], [1.33, 0.87, 8.7], [0.51, 7.24, 9.24], [3.63, 5.44, 9.14], [3.2, 0.02, 10.0], [0.25, 4.18, 9.89], [3.64, 2.95, 10.9], [0.64, 1.3, 10.88], [1.46, 7.57, 11.36], [4.47, 5.13, 11.33], [4.48, 0.9, 11.71], [1.49, 3.33, 11.69], [2.31, 5.52, 12.17], [5.3, 7.19, 12.18], [2.71, 0.0, 13.05], [5.7, 4.24, 13.05], [5.34, 1.29, 13.93], [2.34, 2.96, 13.93], [1.51, 5.15, 14.38], [4.5, 7.58, 14.38], [4.48, 3.34, 14.78], [1.49, 0.91, 14.78], [0.65, 7.2, 15.24], [3.65, 5.53, 15.24], [3.28, 0.0, 16.12], [0.29, 4.24, 16.12], [3.65, 2.96, 17.0], [0.65, 1.29, 17.0], [1.49, 7.58, 17.45], [4.48, 5.15, 17.45], [4.5, 0.91, 17.86], [1.51, 3.34, 17.86], [2.34, 5.53, 18.31], [5.34, 7.2, 18.31], [2.71, 0.0, 19.19], [5.7, 4.24, 19.19], [5.34, 1.29, 20.07], [2.34, 2.96, 20.07], [1.51, 5.15, 20.53], [4.5, 7.58, 20.53], [4.48, 3.34, 20.93], [1.49, 0.91, 20.93], [0.65, 7.2, 21.38], [3.65, 5.53, 21.38], [3.28, 0.0, 22.26], [0.29, 4.24, 22.26], [3.65, 2.96, 23.15], [0.65, 1.29, 23.15], [1.49, 7.58, 23.6], [4.48, 5.15, 23.6], [4.5, 0.91, 24.0], [1.51, 3.34, 24.0], [2.34, 5.53, 24.45], [5.34, 7.2, 24.45], [2.71, 0.0, 25.34], [5.7, 4.24, 25.34], [5.33, 1.26, 26.21], [2.32, 2.93, 26.2], [1.51, 5.14, 26.64], [4.5, 7.57, 26.68], [4.48, 3.28, 27.02], [1.48, 0.88, 27.08], [0.69, 7.19, 27.55], [3.65, 5.52, 27.39], [3.25, 8.42, 28.46], [0.31, 4.18, 28.32], [3.58, 2.84, 29.19], [0.56, 1.2, 29.38], [1.41, 7.5, 29.78], [4.42, 5.06, 29.5], [4.41, 0.82, 30.13], [1.43, 3.28, 30.08], [2.34, 5.45, 30.37], [5.23, 7.07, 30.53], [5.56, 4.04, 31.19], [4.8, 3.47, 48.9], [4.8, 7.44, 48.89], [1.7, 5.46, 48.46], [4.1, 1.22, 48.22], [0.85, 7.48, 48.06], [0.84, 3.44, 48.06], [3.93, 5.46, 47.99], [0.39, 1.21, 47.85], [2.72, 2.71, 46.92], [2.72, 8.21, 46.91], [5.93, 3.87, 46.19], [5.93, 7.05, 46.18], [3.25, 5.46, 45.53], [1.18, 1.21, 45.44], [4.01, 7.57, 45.13], [4.01, 3.35, 45.13], [0.95, 5.46, 44.79], [4.77, 1.22, 44.87], [2.23, 2.72, 43.92], [2.22, 8.2, 43.92], [5.23, 3.96, 43.29], [5.22, 6.97, 43.28], [1.84, 5.46, 42.45], [3.94, 1.22, 42.37], [1.04, 7.58, 42.09], [1.04, 3.34, 42.09], [4.14, 5.46, 41.81], [0.25, 1.22, 41.73], [2.86, 2.72, 40.91], [2.86, 8.19, 40.9], [5.85, 3.96, 40.27], [5.85, 6.97, 40.26], [3.25, 5.46, 39.44], [1.14, 1.22, 39.36], [4.04, 7.58, 39.08], [4.04, 3.34, 39.08], [0.94, 5.46, 38.8], [4.83, 1.22, 38.72], [2.23, 2.72, 37.89], [2.22, 8.2, 37.89], [5.23, 3.96, 37.26], [5.22, 6.97, 37.25], [1.78, 5.48, 36.38], [3.92, 1.19, 36.35], [1.01, 7.62, 36.04], [1.01, 3.32, 36.04], [4.14, 5.43, 35.76], [0.21, 1.23, 35.65], [2.94, 2.79, 35.0], [2.83, 8.2, 34.82], [5.78, 3.99, 34.31], [5.77, 7.1, 34.21], [3.35, 5.45, 33.49], [0.99, 1.15, 33.13], [3.92, 7.61, 32.98], [3.94, 3.24, 33.11], [1.07, 5.56, 32.99], [4.73, 1.17, 32.51], [2.05, 2.89, 32.1], [1.95, 7.88, 31.97]], "relaxed_positions_A": [[2.41, 7.35, 7.1], [5.19, 1.24, 7.85], [2.22, 2.95, 7.84], [1.47, 5.39, 8.37], [4.35, 7.5, 8.39], [4.33, 3.21, 8.72], [1.33, 0.87, 8.7], [0.51, 7.24, 9.24], [3.63, 5.44, 9.14], [3.2, 0.02, 10.0], [0.25, 4.18, 9.89], [3.64, 2.95, 10.9], [0.64, 1.3, 10.88], [1.46, 7.57, 11.36], [4.47, 5.13, 11.33], [4.48, 0.9, 11.71], [1.49, 3.33, 11.69], [2.31, 5.52, 12.17], [5.3, 7.19, 12.18], [2.71, 0.0, 13.05], [5.7, 4.24, 13.05], [5.34, 1.29, 13.93], [2.34, 2.96, 13.93], [1.51, 5.15, 14.38], [4.5, 7.58, 14.38], [4.48, 3.34, 14.78], [1.49, 0.91, 14.78], [0.65, 7.2, 15.24], [3.65, 5.53, 15.24], [3.28, 0.0, 16.12], [0.29, 4.24, 16.12], [3.65, 2.96, 17.0], [0.65, 1.29, 17.0], [1.49, 7.58, 17.45], [4.48, 5.15, 17.45], [4.5, 0.91, 17.86], [1.51, 3.34, 17.86], [2.34, 5.53, 18.31], [5.34, 7.2, 18.31], [2.71, 0.0, 19.19], [5.7, 4.24, 19.19], [5.34, 1.29, 20.07], [2.34, 2.96, 20.07], [1.51, 5.15, 20.53], [4.5, 7.58, 20.53], [4.48, 3.34, 20.93], [1.49, 0.91, 20.93], [0.65, 7.2, 21.38], [3.65, 5.53, 21.38], [3.28, 0.0, 22.26], [0.29, 4.24, 22.26], [3.65, 2.96, 23.15], [0.65, 1.29, 23.15], [1.49, 7.58, 23.6], [4.48, 5.15, 23.6], [4.5, 0.91, 24.0], [1.51, 3.34, 24.0], [2.34, 5.53, 24.45], [5.34, 7.2, 24.45], [2.71, 0.0, 25.34], [5.7, 4.24, 25.34], [5.34, 1.26, 26.22], [2.33, 2.94, 26.2], [1.51, 5.14, 26.65], [4.49, 7.57, 26.69], [4.49, 3.29, 27.03], [1.48, 0.88, 27.1], [0.69, 7.19, 27.58], [3.64, 5.51, 27.43], [3.28, 8.44, 28.47], [0.31, 4.19, 28.34], [3.59, 2.86, 29.22], [0.58, 1.21, 29.4], [1.44, 7.53, 29.81], [4.42, 5.07, 29.55], [4.43, 0.83, 30.16], [1.43, 3.29, 30.1], [2.34, 5.45, 30.46], [5.27, 7.09, 30.55], [5.6, 4.08, 31.24], [4.8, 3.46, 48.92], [4.8, 7.43, 48.92], [1.69, 5.45, 48.48], [4.1, 1.2, 48.24], [0.84, 7.47, 48.09], [0.84, 3.43, 48.09], [3.92, 5.45, 48.02], [0.38, 1.2, 47.87], [2.72, 2.7, 46.94], [2.72, 8.2, 46.94], [5.93, 3.86, 46.21], [5.93, 7.04, 46.21], [3.25, 5.45, 45.56], [1.18, 1.2, 45.46], [4.0, 7.56, 45.15], [4.0, 3.34, 45.16], [0.95, 5.45, 44.81], [4.77, 1.21, 44.89], [2.22, 2.71, 43.94], [2.22, 8.19, 43.94], [5.22, 3.95, 43.31], [5.21, 6.96, 43.3], [1.83, 5.45, 42.48], [3.94, 1.21, 42.4], [1.04, 7.57, 42.12], [1.04, 3.33, 42.12], [4.13, 5.45, 41.84], [0.25, 1.21, 41.76], [2.85, 2.71, 40.93], [2.85, 8.18, 40.93], [5.84, 3.95, 40.3], [5.85, 6.96, 40.29], [3.24, 5.45, 39.46], [1.14, 1.2, 39.38], [4.03, 7.57, 39.1], [4.04, 3.33, 39.11], [0.94, 5.45, 38.82], [4.83, 1.21, 38.74], [2.22, 2.71, 37.92], [2.22, 8.19, 37.92], [5.22, 3.95, 37.28], [5.21, 6.96, 37.27], [1.76, 5.47, 36.32], [3.92, 1.19, 36.38], [1.0, 7.62, 36.08], [1.01, 3.3, 36.08], [4.13, 5.42, 35.8], [0.2, 1.22, 35.69], [2.91, 2.77, 34.98], [2.81, 8.18, 34.82], [5.77, 3.94, 34.35], [5.79, 7.13, 34.23], [3.39, 5.44, 33.51], [1.01, 1.13, 33.18], [3.93, 7.6, 33.0], [3.95, 3.23, 33.11], [1.1, 5.53, 33.12], [4.76, 1.17, 32.47], [2.06, 2.86, 32.09], [2.0, 7.92, 31.92]], "largest_force_eV_per_A": 0.032}, "notes_on_the_results": {"warnings": ["Alone, the slab of Rh₂S₃ has states deep in its gap, as a face that isn't fully reconstructed does. Its bare levels, the dipole and the work may therefore be far from a real surface's."]}, "run_times": ["structure search with the learned potential PET-MAD and D3 (140 atoms): 424 s on 16 vCPUs (AMD EPYC).", "r²SCAN+rVV10 potentials and edges of a bulk crystal in our DFT code, 2 runs (20 atoms): 7 to 8 s each on 16 vCPUs (AMD EPYC).", "HSE06 band edges of a bulk crystal in our DFT code, 2 runs (20 atoms): 10 to 29 s each on 60 vCPUs (AMD EPYC).", "r²SCAN+rVV10 relaxation of a slab in our DFT code, 3 runs (60 to 140 atoms): 174 to 836 s each on 16 vCPUs (AMD EPYC, Intel Xeon).", "r²SCAN+rVV10 single point of a slab in our DFT code, 3 runs (60 to 140 atoms): 37 to 341 s each on 16 vCPUs (AMD EPYC, Intel Xeon)."]}